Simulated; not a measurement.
{"reaction": "Ni(dmap)2 + CH3 → Ni(CH3N(CH3)CH2CH(CH2)O)(dmap) + CH4", "what": "Abstraction in the gas: CH3 takes H from C.", "abbreviations": {"dmap": "1-dimethylamino-2-propoxide, C5H12NO"}, "about": "One reaction of two uncharged molecules in the gas. The first is a precursor for atomic layer or chemical vapour deposition, a fragment of one or the product of its earlier exchanges, and the other a co-reactant, etchant, by-product or radical that it may meet. Such reactions run where doses overlap, and are only analogues of those on a surface. The reaction was listed by rule, so the same pair may react faster in another way, and its molecules may never have been made. Each is taken as a monomer, though some, such as BH3 and many of Al's, dimerise. Formulas show which atoms are joined, and no multiple bonds.", "method": {"program": "PySCF 2.15.1, in Gaussian basis sets with density fitting. Elements beyond Kr have scalar-relativistic core potentials, and lighter ones no relativity.", "search": "The learned potential OrbMol-v2 searched each molecule's shapes, conformers and spins. It sought the path from random guesses with the bonds half made, and by drawing the free molecules together, and followed each saddle down on both sides. Isomers of one complex are taken to interconvert freely.", "structures": "The lowest few forms of each molecule and the lowest path's saddles were relaxed in ωB97X-D3(BJ), in def2-TZVP with def2-SVP on C and H. So were that path's intermediates, and the reactants' complex and the deepest one where the potential binds them by over 34 kJ/mol, in one whole spin. That functional also gave the harmonic vibrations (by finite differences), the dipoles, the Mayer bond orders and the Hirshfeld charges, whose free atoms are spherical, spin-restricted Hartree–Fock ones.", "energies": "Single points on those structures in def2-TZVPD, with no counterpoise correction. ωB97M-V is the main method, and each molecule has the spin that is lowest in it. Open shells are unrestricted, and so is a singlet saddle, pair's complex or molecule with a partly filled d shell, where ωB97X-D3(BJ) finds that lower. Those states were tested for stability only in that functional, from which the others start. The d⁰ molecules of Cr, Ru and Os were tested too, unless a doubt says otherwise, but are taken as open shells only where all four functionals prefer that by 8 kJ/mol or more, since exact exchange favours it. Other singlet molecules are restricted and untested. r²SCAN has no exact exchange, and usually puts barriers too low. Spin–orbit coupling is left out, but for the levels of free O, OH and halogen atoms, which are from separate first-order PBE0 runs in our DFT code.", "thermal_terms": "Ideal gases at 1 bar, of rigid rotors with unscaled harmonic vibrations, each in one conformer. The entropy of modes under about 100 cm⁻¹ is damped by Grimme's formula. All the methods share these terms.", "rates": "Transition-state theory from the free reactants over each saddle, with Eckart's tunnelling. That is in series with their meeting, as hard spheres 5 Å across, and with the products' parting, by detailed balance with such a meeting (or for a single product, with its falling apart at kT/h). They're forward rates, in the limit of high pressure, with any complex in a steady state. An error of 10 kJ/mol changes one eightfold at 300 °C. The shared entropies' error can be tenfold too, and isn't in the spread."}, "known_errors": ["Against measurements on small molecules, ωB97M-V missed three of our five marks. Its reaction enthalpies are off by 7 kJ/mol on average (8%) in 27 cases with no transition metal, which passed, and by 20 (24%) in 14 with one, which missed. Its 16 rates of abstraction are off threefold on average, which passed. Its 12 other rates are off twentyfold, and their changes between like cases by 106%, which missed. The worst are its only two of transition metals: Ti(NMe2)4 with NH3 is ten million times too slow, for no known reason, and Fe(CO)4 with H2, which changes spin, 20,000 times too fast. Its 20 activation energies are off by 7 kJ/mol (42%), which missed. In that order CCSD(T), which lacks that Ti case, is off by 6%, 16%, elevenfold, eightfold and 21%. Four more cases have no calculated rate. Nearly all the rates are of silanes and germanes, and none is of Mo, W, Ru, Rh or Ir, nor of an exchange between centres, a silylation, an addition to an oxo or a transfer of O.", "In 47 random cases with a rate, most of them small, a separate search from other random starts gave one over ten times higher in 1 (2%), by 300,000 times, and over ten times lower in 2.", "DFT refines only the potential's lowest saddle for a stage, unless that fails. "], "molecules": {"Ni(dmap)2": {"spin": "singlet", "other_spins_over_it_kJ_mol": {"triplet": {"ωB97M-V": 12.9, "PW6B95-D3(BJ)": 12.9, "PBE0-D3(BJ)": 5.3, "r²SCAN-D4": 21.1}}, "reacting_bonds": ["C–H 1.10 Å, order 0.96"], "charges_e": ["Ni +0.17", "C -0.13"], "dipole_D": 0.41, "symmetry_number": 2}, "CH3": {"spin": "doublet", "dipole_D": 0.0, "symmetry_number": 6}, "Ni(CH3N(CH3)CH2CH(CH2)O)(dmap)": {"spin": "doublet", "other_spins_over_it_kJ_mol": {"quartet": {"ωB97M-V": 15.7, "PW6B95-D3(BJ)": 16.2, "PBE0-D3(BJ)": 8.2, "r²SCAN-D4": 24.3}}, "charges_e": ["Ni +0.17"], "dipole_D": 0.46, "symmetry_number": 1}, "CH4": {"spin": "singlet", "reacting_bonds": ["C–H 1.10 Å, order 1.00"], "dipole_D": 0.0, "symmetry_number": 12}}, "reaction_enthalpy_at_298_K_kJ_mol": {"ωB97M-V": -10.7, "PW6B95-D3(BJ)": -14.7, "PBE0-D3(BJ)": -13.0, "r²SCAN-D4": -12.7, "range": "4.0 kJ/mol, 31% of their mean size", "signs": "agree"}, "of_which_zero_point_kJ_mol": 0.0, "reaction_entropy_at_298_K_J_mol_K": 9.5, "ωB97M-V_reaction_free_energy_at_1_bar_kJ_mol": {"100 °C": -14.2, "200 °C": -15.0, "300 °C": -15.8, "400 °C": -16.6}, "paths": [{"whole_spin": "doublet", "tries": 224, "path": "The lowest found. A lower one may exist.", "stages": [{"saddle_between": "the reactants' complex and the products' complex, by descents on the potential, whose saddle is like this one", "imaginary_mode_cm-1": "1790i", "enthalpy_over_the_free_reactants_at_298_K_kJ_mol": {"ωB97M-V": 53.3, "PW6B95-D3(BJ)": 44.1, "PBE0-D3(BJ)": 38.9, "r²SCAN-D4": 38.5, "range": "14.8 kJ/mol, 34% of their mean size", "signs": "agree"}, "of_which_zero_point_kJ_mol": -3.9, "entropy_at_298_K_J_mol_K": -129.7, "parting": ["C–H 1.32 Å, order 0.53"], "forming": ["C–H 1.36 Å, order 0.54"], "charge_on_the_first_reactants_atoms_e": 0.04, "spin_on_them": 0.51, "structure_Å": "Ni 0.00 0.00 0.00; C 0.13 -0.31 -4.03; H 0.78 0.07 -4.83; H -0.92 -0.01 -4.15; H 0.12 -1.63 -4.20; C 0.65 -0.11 -2.62; H 1.69 -0.53 -2.59; O -0.17 -0.72 -1.68; C 0.73 1.38 -2.26; H -0.25 1.83 -2.46; H 1.50 1.94 -2.83; N 0.98 1.49 -0.80; C 2.40 1.29 -0.47; H 2.50 1.29 0.62; H 2.74 0.32 -0.86; H 3.02 2.09 -0.91; C 0.53 2.79 -0.28; H -0.53 2.93 -0.51; H 0.66 2.80 0.81; H 1.11 3.61 -0.75; C -0.44 0.48 4.00; H -1.31 1.13 3.84; H 0.40 1.11 4.32; H -0.66 -0.24 4.81; C -0.08 -0.23 2.69; H 0.80 -0.89 2.90; O 0.22 0.69 1.69; C -1.23 -1.10 2.20; H -2.14 -0.48 2.16; H -1.43 -1.98 2.83; N -0.93 -1.52 0.81; C 0.02 -2.65 0.77; H 0.93 -2.39 1.32; H -0.44 -3.55 1.23; H 0.27 -2.86 -0.28; C -2.15 -1.88 0.08; H -2.65 -2.75 0.55; H -2.84 -1.03 0.08; H -1.88 -2.11 -0.96; C 0.13 -2.99 -4.25; H 0.19 -3.28 -3.19; H 1.02 -3.26 -4.84; H -0.82 -3.27 -4.73"}]}], "rates": {"°C": [100, 200, 300, 400], "log10_rate_constant_cm3_per_molecule_and_s": {"ωB97M-V": [-19.7, -18.5, -17.6, -16.9], "PW6B95-D3(BJ)": [-18.4, -17.5, -16.8, -16.2], "PBE0-D3(BJ)": [-17.7, -16.9, -16.3, -15.8], "r²SCAN-D4": [-17.7, -16.9, -16.3, -15.8], "range": [2.0, 1.6, 1.3, 1.1]}, "ωB97M-V_log10_chance_per_collision": [-10.4, -9.3, -8.5, -7.8], "ωB97M-V_limited_at_300_°C_by": "a saddle", "ωB97M-V_tunnelling_factor_at_the_highest_saddle": [12.0, 4.2, 2.6, 2.0]}, "run_times": ["search over shapes, conformers and spins, with the learned potential OrbMol-v2, 2 runs (38 to 39 atoms): 171 to 266 s each on 16 vCPUs (AMD EPYC, Intel Xeon).", "ωB97X-D3(BJ) relaxations and vibrations, and single points in four functionals, in PySCF (39 atoms): 8,293 s on 32 vCPUs (AMD EPYC).", "search over shapes, conformers and spins, with the learned potential OrbMol-v2, 2 runs (4 to 5 atoms): 9 to 13 s each on 4 vCPUs (AMD EPYC, Intel Xeon).", "ωB97X-D3(BJ) relaxations and vibrations, and single points in four functionals, in PySCF, 2 runs (4 to 5 atoms): 15 to 17 s each on 4 vCPUs (AMD EPYC).", "ωB97X-D3(BJ) relaxations and vibrations, and single points in four functionals, in PySCF (38 atoms): 34,571 s on 16 vCPUs (Intel Xeon).", "search for a reaction's path, with the learned potential OrbMol-v2 (43 atoms): 2,777 s on 16 vCPUs (AMD EPYC).", "ωB97X-D3(BJ) saddle search and vibrations, and single points in four functionals, in PySCF (43 atoms): 14,520 s on 32 vCPUs (AMD EPYC).", "ωB97X-D3(BJ) relaxation of a complex, its vibrations, and single points in four functionals, in PySCF (43 atoms): 21,944 s on 32 vCPUs (AMD EPYC).", "search for a reaction's path, with the learned potential OrbMol-v2 (43 atoms): 1,517 s on 32 vCPUs (AMD EPYC)."]}